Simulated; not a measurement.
{"material": "P2₁2₁2₁ As₂O₅(100) on F-43m AlP(100)", "family": "junctions of semiconductors and insulators", "design": {"substrate": "AlP", "film": "As2O5", "fit": 1}, "method": "One abrupt interface between two stoichiometric slabs in vacuum, at 0 K, with the film strained to the substrate. Indices are on the axes of each space group's standard setting. Each crystal was relaxed beforehand in r²SCAN+rVV10 in VASP. The learned potential PET-MAD ranked its faces and endings, and with D3 chose the arrangement, and but for magnetic metals and some other magnets set the film's thinning and inner displacements and each slab's far face, which DFT holds as they are. r²SCAN+rVV10 in our DFT code (PAW, 480 eV, dipole correction) relaxed up to 6 Å on each side of the interface, and the same atoms of each slab alone, for up to three pairs of endings. The values are those of the pair with the highest work of separation less the cost of its two cuts, which is the potential's less what the bare slabs gain in DFT. Band edges are those of the unstrained bulk crystals in HSE06, plus any spin–orbit shift from r²SCAN in VASP, lined up by the atoms' potentials in each slab's middle, and followed to the interface along any field there.", "check_against_measurements": {"summary": "The valence offsets were compared with published measurements on 103 pairs, whatever face was measured, and the conduction offsets on 40, many of them derived from measured gaps. They were 0.91 and 0.93 eV off (root mean square). Half of the valence offsets were within 0.38 eV, but 19 missed by over 1 eV, and the worst by 3.9 eV. Sorted afterwards, those with a face that is said to be made neutral by a partly filled plane, or with a warning of a field, did no better than predicting no change, and those with a gap of over 6 eV were about 1.2 eV off. The work and the dipole are unchecked. About a fifth of the library was added after this comparison: most of its magnets, ordered alloys and semimetals, every crystal of over 24 atoms, and those with Pr, Nd or a noble gas.", "properties": {"valence offset": {"bar": "missed, with a mean error in a change of 0.92 eV, against a bar of 0.35 and 1.76 for predicting no change", "least_change_taken_as_resolved": "0.95 eV"}, "conduction offset": {"bar": "missed, with a mean error in a change of 0.70 eV, against a bar of 0.35 and 1.42 for predicting no change", "least_change_taken_as_resolved": "0.95 eV"}}}, "warnings": ["AlP's bare levels, and so the dipole, are those of its partly filled plane, and may be far from a real surface's.", "Only those faces of As₂O₅ that have small cells were tried, so it may have one of lower energy.", "Nothing tests whether the two crystals would react, or whether this interface could be grown. Other faces, endings or oxygen contents can give very different values."], "caution": "Some of these results are doubtful; see the notes after them.", "substrate": {"formula": "AlP", "space_group": "F-43m", "lattice_lengths_A": [5.464, 5.464, 5.464], "face": "(100)", "cells_in_the_ending": 2, "outer_planes_before_relaxing": "Al, P₂ at 1.4 Å, Al₂ at 2.7 Å", "hse06_gap_eV": 2.27, "r2scan_rvv10_gap_without_spin_orbit_coupling_eV": 1.86, "spin_orbit_coupling_included": false, "bare_ionisation_energy_eV": 6.11, "bare_electron_affinity_eV": 3.85}, "film": {"formula": "As2O5", "space_group": "P2_12_12_1", "lattice_lengths_A": [4.635, 8.477, 8.655], "face": "(100)", "cells_in_the_ending": 1, "outer_planes_before_relaxing": "O, O₂ at 0.8 Å, As₂O at 1.2 Å, O at 1.4 Å", "note": "The lattice lengths are the unstrained crystal's, and the bare levels the strained film's.", "hse06_gap_eV": 3.79, "r2scan_rvv10_gap_without_spin_orbit_coupling_eV": 2.52, "spin_orbit_coupling_included": true, "bare_ionisation_energy_eV": 9.82, "bare_electron_affinity_eV": 6.03}, "fit": "2 cells of As₂O₅(100) on 10 of AlP(100), with [011] along [02-1], in 149.3 Å² and 364 atoms; the film is strained by +1.9% and −0.2% in the plane and −0.7% along its normal", "values": {"valence_offset_eV": -3.43, "conduction_offset_eV": -1.9, "work_of_separation_J_per_m2": 2.23, "shortest_distance_across_A": 1.76, "interface_dipole_eV": 0.28, "alignment": "staggered (type II), with the lower conduction edge in As₂O₅ and the higher valence edge in AlP"}, "standard_errors": {"valence_offset_eV": 0.2, "conduction_offset_eV": 0.2, "interface_dipole_eV": 0.2}, "definitions": {"valence_offset_eV": "The film's valence edge less the substrate's.", "conduction_offset_eV": "The film's conduction edge less the substrate's.", "work_of_separation_J_per_m2": "The energy to part the interface into two relaxed slabs, with the film still strained.", "shortest_distance_across_A": "The shortest distance between an atom of the substrate and one of the film.", "interface_dipole_eV": "How far joining raises the film's levels against the substrate's, from where a common vacuum level puts them.", "standard_errors": "Rough allowances for tied endings, a field in a slab, charge in r²SCAN's bands or a semimetal's gap on the k-mesh. They aren't statistical, and leave out the method's own error."}, "search": ["the learned potential PET-MAD, with D3's dispersion, relaxed 120 placings of 6 pairs of endings, and has a work of separation of 2.42 J/m² for this one", "AlP(100) is made neutral by a partly filled outer plane, and ends, before relaxing and in 2 cells of its face, in Al, P₂ at 1.4 Å, Al₂ at 2.7 Å", "As₂O₅ ends, before relaxing and in one cell of its face, in O, O₂ at 0.8 Å, As₂O at 1.2 Å, O at 1.4 Å", "As₂O₅ is chiral, and the search may have laid it in either hand"], "other_endings": ["in the same DFT with As₂O₅ ending in AsO, AsO₂ at 1.2 Å, O at 1.4 Å, O at 1.8 Å, which ranks 0.10 J/m² behind: valence offset −2.90 eV, conduction offset −1.38 eV, dipole +0.11 eV and work of separation 2.20 J/m² (its joined cell's furthest atom, of Al, moved 2.11 Å; less sure, for a rearranged joined cell and a rearranged bare slab)", "in the same DFT with AlP ending in P, Al₂ at 1.4 Å, P₂ at 2.7 Å, which ranks 0.19 J/m² behind: valence offset −2.83 eV, conduction offset −1.30 eV, dipole −0.38 eV and work of separation 2.34 J/m² (its joined cell's furthest atom, of O, moved 1.94 Å; less sure, for a field in a slab, states deep in a bare slab's gap and a rearranged joined cell)"], "bonding": "shortest distance across 1.76 Å (O–Al, the film's atom first); contacts within 1.17 times their covalent radii and 0.7 Å of both atoms' shortest: O–Al 6.0 per nm² at 1.76–1.90 Å", "structure": {"cell_A": [[-3.863, 11.59, 0.0], [-11.59, -3.863, 0.0], [0.0, 0.0, 51.2]], "symbols": "Al P P Al Al P P Al Al P P Al Al P P Al Al P P Al Al P P Al Al P P Al Al P P Al Al P P Al Al P P Al Al P P Al Al P P Al Al P P Al Al P P Al Al P P Al Al P P Al Al P P Al Al P P Al Al P P Al Al P P Al Al P P Al Al P P Al Al P P Al Al P P Al Al P P Al Al P P Al Al P P Al Al P P Al Al P P Al Al P P Al Al P P Al Al P P Al Al P P Al Al P P Al Al P P Al O O O As As O O O O As As O O O O O O As As O O O O As As O O O O O O As As O O O O As As O O O O O O As As O O O O As As O O O O O O As As O O O O As As O O O O O O As As O O O O As As O O O O O O As As O O O O As As O O O O O O As As O O O O As As O O O O O O As As O O O O As As O O O O O O As As O O O O As As O O O O O O As As O O O O As As O O O O O O As As O O O O As As O O O O O O As As O O O O As As O O O O O O As As O O O O As As O O O O O O As As O O O O As As O O O O O O As As O O O O As As O O O", "substrate_atoms": 140, "positions_from_the_learned_potential_A": [[-5.79, 1.93, 6.61], [-9.66, 3.62, 6.58], [-5.79, 4.12, 6.58], [-7.73, 0.0, 7.99], [-7.73, 3.86, 7.99], [-7.74, 5.79, 9.38], [-7.71, 1.93, 9.38], [-9.66, 5.8, 10.76], [-9.66, 1.93, 10.73], [-9.66, 3.86, 12.11], [-5.8, 3.86, 12.11], [-11.59, 3.86, 13.48], [-7.73, 3.86, 13.48], [-7.73, 5.8, 14.84], [-7.73, 1.93, 14.84], [-5.8, 1.93, 16.21], [-9.66, 1.93, 16.21], [-9.66, 3.86, 17.57], [-5.8, 3.86, 17.57], [-11.6, 3.98, 18.89], [-7.73, 3.85, 19.01], [-7.77, 5.78, 20.38], [-7.7, 1.87, 20.39], [-9.74, 5.9, 21.76], [-9.82, 1.93, 21.54], [-9.73, 3.83, 22.99], [-5.48, 3.91, 23.05], [-7.58, 3.49, 23.65], [-9.65, 5.8, 6.61], [-13.52, 7.48, 6.58], [-9.66, 7.98, 6.58], [-11.59, 3.86, 7.99], [-11.59, 7.72, 7.99], [-7.74, -1.93, 9.38], [-11.57, 5.79, 9.38], [-9.66, -1.93, 10.76], [-13.52, 5.79, 10.73], [-13.52, 7.73, 12.11], [-9.66, 7.73, 12.11], [-3.86, 11.59, 13.48], [-11.59, 7.73, 13.48], [-7.73, -1.93, 14.84], [-11.59, 5.8, 14.84], [-9.66, 5.8, 16.21], [-13.52, 5.8, 16.21], [-13.52, 7.73, 17.57], [-9.66, 7.73, 17.57], [-3.86, 11.53, 18.97], [-11.6, 7.79, 19.02], [-7.74, -1.84, 20.44], [-11.64, 5.83, 20.34], [-9.81, -1.85, 21.73], [-13.51, 5.87, 21.84], [-13.75, 7.9, 23.09], [-9.67, 7.69, 23.25], [-11.78, 7.86, 24.35], [-9.65, -1.93, 6.61], [-1.93, 3.62, 6.58], [-9.66, 0.25, 6.58], [-15.45, 7.73, 7.99], [-11.59, -0.0, 7.99], [-11.61, 1.93, 9.38], [-11.57, -1.93, 9.38], [-13.52, 1.93, 10.76], [-1.93, 1.93, 10.73], [-1.93, 3.86, 12.11], [-9.66, -0.0, 12.11], [-3.86, 3.86, 13.48], [-11.59, -0.0, 13.48], [-11.59, 1.93, 14.84], [-11.59, -1.93, 14.84], [-9.66, -1.93, 16.21], [-1.93, 1.93, 16.21], [-1.93, 3.86, 17.57], [-9.66, -0.0, 17.57], [-3.86, 3.93, 18.89], [-11.6, -0.02, 18.91], [-11.63, 2.0, 20.08], [-11.63, -1.96, 20.24], [-13.48, 1.86, 21.52], [-1.94, 1.88, 21.67], [-1.35, 3.87, 22.89], [-10.75, 0.25, 23.05], [-11.43, 2.53, 24.07], [-13.52, 1.93, 6.61], [-5.79, 7.48, 6.58], [-13.52, 4.12, 6.58], [-3.86, 3.86, 7.99], [-3.86, 7.72, 7.99], [-3.88, 9.66, 9.38], [-3.85, 5.79, 9.38], [-5.79, 9.66, 10.76], [-5.8, 5.79, 10.73], [-5.8, 7.73, 12.11], [-13.52, 3.86, 12.11], [-7.73, 7.73, 13.48], [-3.86, 7.73, 13.48], [-3.86, 9.66, 14.84], [-3.86, 5.8, 14.84], [-1.93, 5.8, 16.21], [-5.8, 5.8, 16.21], [-5.8, 7.73, 17.57], [-13.52, 3.86, 17.57], [-7.72, 7.63, 18.92], [-3.86, 7.76, 18.99], [-3.88, 9.65, 20.44], [-3.9, 5.79, 20.28], [-5.86, 9.55, 21.84], [-5.78, 5.83, 21.75], [-5.73, 7.64, 23.24], [-13.34, 3.62, 23.05], [-3.71, 7.34, 24.43], [-5.79, 9.66, 6.61], [-5.79, -0.25, 6.58], [-1.93, 0.25, 6.58], [-7.73, 7.73, 7.99], [-3.86, -0.0, 7.99], [-3.88, 1.93, 9.38], [-7.71, 9.66, 9.38], [-5.79, 1.93, 10.76], [-9.66, 9.66, 10.73], [-5.8, -0.0, 12.11], [-1.93, -0.0, 12.11], [-7.73, -0.0, 13.48], [-3.86, -0.0, 13.48], [-3.86, 1.93, 14.84], [-7.73, 9.66, 14.84], [-5.8, 9.66, 16.21], [-9.66, 9.66, 16.21], [-5.8, -0.0, 17.57], [-1.93, -0.0, 17.57], [-7.72, -0.01, 18.97], [-3.85, -0.05, 18.98], [-3.8, 2.01, 20.18], [-7.68, 9.51, 20.26], [-5.61, 2.05, 21.64], [-9.55, 9.47, 21.72], [-4.86, -0.05, 22.65], [-2.63, -0.01, 22.95], [-4.89, 0.12, 24.9], [-10.4, 2.73, 44.62], [-0.7, 0.83, 43.71], [-11.02, -0.54, 43.62], [-2.27, 6.19, 43.31], [-1.84, -0.56, 43.37], [-7.05, 4.35, 43.52], [-4.46, 10.1, 42.59], [-1.87, 4.55, 42.69], [-12.96, 3.32, 42.19], [-11.84, 0.07, 42.39], [-6.95, 3.39, 42.0], [-3.89, 6.3, 42.42], [-2.77, 0.13, 42.08], [-11.01, 1.47, 41.77], [-5.18, 3.95, 41.75], [-14.12, 5.69, 41.41], [-12.34, -0.99, 41.1], [-11.62, 2.99, 41.04], [-4.61, 5.46, 41.15], [-11.61, -3.46, 40.79], [-5.98, 6.39, 40.79], [-11.95, 4.6, 40.14], [-12.69, 2.03, 39.93], [-13.52, 5.16, 39.9], [-11.35, -1.88, 39.88], [-10.22, 2.79, 39.86], [-3.6, 5.16, 39.83], [-3.03, 7.76, 39.58], [-1.37, 1.59, 39.08], [-11.16, -0.33, 38.95], [-5.6, 2.58, 38.85], [-2.4, 6.22, 38.77], [-1.83, -0.03, 38.73], [-6.47, 5.0, 38.65], [-4.3, 10.63, 38.45], [-2.05, 4.63, 37.94], [-12.99, 3.4, 37.69], [-12.04, 0.25, 37.64], [-6.66, 3.55, 37.61], [-3.84, 6.5, 37.6], [-2.81, 0.29, 37.42], [-11.05, 1.59, 37.25], [-5.02, 3.9, 36.84], [-14.55, 5.83, 36.66], [-12.36, -0.96, 36.51], [-11.72, 3.11, 36.45], [-4.57, 5.51, 36.45], [-11.53, -3.4, 36.34], [-5.96, 6.44, 36.15], [-12.09, 4.71, 35.64], [-12.74, 2.07, 35.4], [-13.69, 5.23, 35.34], [-11.32, -1.93, 35.32], [-10.28, 2.84, 35.31], [-3.59, 5.17, 35.12], [-3.08, 7.75, 34.95], [-1.37, 1.57, 34.55], [-11.18, -0.34, 34.36], [-5.63, 2.58, 34.21], [-2.41, 6.23, 34.16], [-1.83, -0.03, 34.15], [-6.47, 5.0, 34.05], [-4.3, 10.63, 33.85], [-2.05, 4.63, 33.34], [-12.99, 3.4, 33.09], [-12.04, 0.25, 33.04], [-6.66, 3.55, 33.01], [-3.84, 6.5, 33.0], [-2.81, 0.29, 32.82], [-11.05, 1.59, 32.65], [-5.02, 3.9, 32.24], [-14.55, 5.83, 32.06], [-12.36, -0.96, 31.91], [-11.72, 3.11, 31.85], [-4.57, 5.51, 31.85], [-11.53, -3.4, 31.74], [-5.96, 6.44, 31.55], [-12.06, 4.69, 31.0], [-12.74, 2.1, 30.72], [-13.64, 5.28, 30.77], [-11.31, -1.91, 30.77], [-10.31, 2.84, 30.62], [-3.61, 5.22, 30.48], [-3.02, 7.85, 30.2], [-1.35, 1.54, 29.9], [-11.23, -0.35, 29.81], [-5.48, 2.66, 29.63], [-2.44, 6.24, 29.52], [-1.64, -0.09, 29.6], [-6.42, 5.04, 29.47], [-4.14, 10.58, 29.24], [-2.07, 4.63, 28.66], [-13.01, 3.27, 28.27], [-12.06, 0.2, 28.47], [-6.58, 3.6, 28.47], [-3.86, 6.55, 28.35], [-2.46, 0.09, 28.05], [-11.03, 1.51, 28.15], [-5.02, 4.09, 27.46], [-14.05, 5.85, 27.66], [-12.29, -0.9, 27.2], [-11.64, 2.98, 27.25], [-4.59, 5.71, 27.09], [-11.25, -3.49, 27.11], [-6.08, 6.56, 26.88], [-12.11, 4.39, 26.22], [-11.4, 2.11, 25.79], [-13.44, 5.48, 26.14], [-11.27, -2.02, 26.15], [-3.76, 5.95, 25.65], [-3.23, 8.76, 25.4], [-7.69, 2.54, 25.1], [-6.53, 10.46, 44.62], [-8.43, 4.7, 43.71], [-7.15, 7.19, 43.62], [-6.13, -1.54, 43.31], [-9.57, 3.3, 43.37], [-10.91, -3.38, 43.52], [-8.32, 2.38, 42.59], [-9.6, 8.41, 42.69], [-5.23, -0.54, 42.19], [-7.98, 7.8, 42.39], [-14.67, 7.25, 42.0], [-7.75, -1.42, 42.42], [-10.49, 4.0, 42.08], [-7.15, 9.19, 41.77], [-12.91, 7.81, 41.75], [-6.4, 1.83, 41.41], [-8.48, 6.74, 41.1], [-3.89, -0.87, 41.04], [-8.47, -2.27, 41.15], [-7.75, 4.26, 40.79], [-9.84, -1.34, 40.79], [-4.23, 0.74, 40.14], [-8.83, 9.75, 39.93], [-5.79, 1.3, 39.9], [-7.49, 5.85, 39.88], [-6.36, 10.51, 39.86], [-11.33, 9.03, 39.83], [-6.89, 0.04, 39.58], [-9.1, 5.45, 39.08], [-7.29, 7.4, 38.95], [-13.33, 6.45, 38.85], [-6.26, -1.51, 38.77], [-9.56, 3.84, 38.73], [-10.33, -2.73, 38.65], [-8.16, 2.9, 38.45], [-9.78, 8.49, 37.94], [-5.26, -0.46, 37.69], [-8.17, 7.98, 37.64], [-14.39, 7.41, 37.61], [-7.7, -1.23, 37.6], [-10.54, 4.16, 37.42], [-7.19, 9.32, 37.25], [-12.75, 7.77, 36.84], [-6.82, 1.96, 36.66], [-8.5, 6.77, 36.51], [-3.99, -0.75, 36.45], [-8.43, -2.22, 36.45], [-7.66, 4.33, 36.34], [-9.82, -1.28, 36.15], [-4.36, 0.85, 35.64], [-8.87, 9.79, 35.4], [-5.96, 1.37, 35.34], [-7.46, 5.8, 35.32], [-6.42, 10.57, 35.31], [-11.31, 9.04, 35.12], [-6.95, 0.02, 34.95], [-9.1, 5.44, 34.55], [-7.32, 7.38, 34.36], [-13.36, 6.44, 34.21], [-6.27, -1.5, 34.16], [-9.56, 3.84, 34.15], [-10.33, -2.73, 34.05], [-8.16, 2.9, 33.85], [-9.78, 8.49, 33.34], [-5.26, -0.46, 33.09], [-8.17, 7.98, 33.04], [-14.39, 7.41, 33.01], [-7.7, -1.23, 33.0], [-10.54, 4.16, 32.82], [-7.19, 9.32, 32.65], [-12.75, 7.77, 32.24], [-6.82, 1.96, 32.06], [-8.5, 6.77, 31.91], [-3.99, -0.75, 31.85], [-8.43, -2.22, 31.85], [-7.66, 4.33, 31.74], [-9.82, -1.28, 31.55], [-4.34, 0.83, 31.0], [-8.89, 9.82, 30.73], [-5.91, 1.46, 30.74], [-7.46, 5.78, 30.77], [-6.47, 10.54, 30.56], [-7.51, -2.45, 30.43], [-6.91, 0.16, 30.2], [-9.08, 5.42, 29.85], [-7.36, 7.35, 29.74], [-13.2, 6.6, 29.8], [-6.32, -1.42, 29.55], [-9.5, 3.79, 29.51], [-10.35, -2.64, 29.44], [-8.07, 2.91, 29.32], [-9.75, 8.61, 28.61], [-5.11, -0.41, 28.44], [-8.25, 7.86, 28.44], [-14.15, 7.46, 28.51], [-7.52, -1.12, 28.17], [-10.34, 3.96, 27.99], [-7.11, 9.09, 27.93], [-12.52, 7.94, 27.84], [-6.65, 2.01, 27.58], [-8.64, 6.89, 27.1], [-3.77, -0.9, 27.57], [-8.28, -2.17, 27.08], [-7.66, 4.4, 27.25], [-9.69, -1.28, 26.71], [-4.85, 1.84, 25.44], [-3.86, -0.88, 25.93], [-6.48, 1.72, 25.93], [-7.55, 5.76, 26.18], [-11.34, 9.05, 25.66], [-6.59, 0.06, 25.61], [-12.59, 6.69, 25.42]], "relaxed_positions_A": [[-5.79, 1.93, 6.61], [-9.66, 3.62, 6.58], [-5.79, 4.12, 6.58], [-7.73, 0.0, 7.99], [-7.73, 3.86, 7.99], [-7.74, 5.79, 9.38], [-7.71, 1.93, 9.38], [-9.66, 5.8, 10.76], [-9.66, 1.93, 10.73], [-9.66, 3.86, 12.11], [-5.8, 3.86, 12.11], [-11.59, 3.86, 13.48], [-7.73, 3.86, 13.48], [-7.73, 5.8, 14.84], [-7.73, 1.93, 14.84], [-5.8, 1.93, 16.21], [-9.66, 1.93, 16.21], [-9.66, 3.86, 17.57], [-5.8, 3.86, 17.57], [-11.6, 3.96, 18.9], [-7.73, 3.84, 18.99], [-7.75, 5.77, 20.38], [-7.72, 1.87, 20.4], [-9.71, 5.86, 21.74], [-9.81, 1.91, 21.55], [-9.72, 3.81, 23.04], [-5.46, 3.9, 23.08], [-7.56, 3.4, 23.65], [-9.65, 5.8, 6.61], [-13.52, 7.48, 6.58], [-9.66, 7.98, 6.58], [-11.59, 3.86, 7.99], [-11.59, 7.72, 7.99], [-7.74, -1.93, 9.38], [-11.57, 5.79, 9.38], [-9.66, -1.93, 10.76], [-13.52, 5.79, 10.73], [-13.52, 7.73, 12.11], [-9.66, 7.73, 12.11], [-3.86, 11.59, 13.48], [-11.59, 7.73, 13.48], [-7.73, -1.93, 14.84], [-11.59, 5.8, 14.84], [-9.66, 5.8, 16.21], [-13.52, 5.8, 16.21], [-13.52, 7.73, 17.57], [-9.66, 7.73, 17.57], [-3.86, 11.53, 18.97], [-11.61, 7.78, 18.99], [-7.75, -1.86, 20.42], [-11.64, 5.83, 20.36], [-9.8, -1.88, 21.69], [-13.52, 5.86, 21.84], [-13.74, 7.91, 23.12], [-9.68, 7.68, 23.22], [-11.76, 7.87, 24.34], [-9.65, -1.93, 6.61], [-1.93, 3.62, 6.58], [-9.66, 0.25, 6.58], [-15.45, 7.73, 7.99], [-11.59, -0.0, 7.99], [-11.61, 1.93, 9.38], [-11.57, -1.93, 9.38], [-13.52, 1.93, 10.76], [-1.93, 1.93, 10.73], [-1.93, 3.86, 12.11], [-9.66, 0.0, 12.11], [-3.86, 3.86, 13.48], [-11.59, 0.0, 13.48], [-11.59, 1.93, 14.84], [-11.59, -1.93, 14.84], [-9.66, -1.93, 16.21], [-1.93, 1.93, 16.21], [-1.93, 3.86, 17.57], [-9.66, 0.0, 17.57], [-3.86, 3.93, 18.89], [-11.6, -0.02, 18.9], [-11.63, 1.98, 20.11], [-11.65, -1.96, 20.27], [-13.49, 1.83, 21.54], [-1.97, 1.92, 21.68], [-1.36, 3.86, 22.95], [-10.74, 0.22, 23.11], [-11.41, 2.48, 24.07], [-13.52, 1.93, 6.61], [-5.79, 7.48, 6.58], [-13.52, 4.12, 6.58], [-3.86, 3.86, 7.99], [-3.86, 7.72, 7.99], [-3.88, 9.66, 9.38], [-3.85, 5.79, 9.38], [-5.79, 9.66, 10.76], [-5.8, 5.79, 10.73], [-5.8, 7.73, 12.11], [-13.52, 3.86, 12.11], [-7.73, 7.73, 13.48], [-3.86, 7.73, 13.48], [-3.86, 9.66, 14.84], [-3.86, 5.8, 14.84], [-1.93, 5.8, 16.21], [-5.8, 5.8, 16.21], [-5.8, 7.73, 17.57], [-13.52, 3.86, 17.57], [-7.72, 7.64, 18.92], [-3.86, 7.77, 18.99], [-3.9, 9.66, 20.46], [-3.9, 5.81, 20.3], [-5.89, 9.57, 21.85], [-5.79, 5.82, 21.76], [-5.7, 7.65, 23.26], [-13.31, 3.62, 23.06], [-3.65, 7.33, 24.42], [-5.79, 9.66, 6.61], [-5.79, -0.25, 6.58], [-1.93, 0.25, 6.58], [-7.73, 7.73, 7.99], [-3.86, -0.0, 7.99], [-3.88, 1.93, 9.38], [-7.71, 9.66, 9.38], [-5.79, 1.93, 10.76], [-9.66, 9.66, 10.73], [-5.8, 0.0, 12.11], [-1.93, 0.0, 12.11], [-7.73, 0.0, 13.48], [-3.86, 0.0, 13.48], [-3.86, 1.93, 14.84], [-7.73, 9.66, 14.84], [-5.8, 9.66, 16.21], [-9.66, 9.66, 16.21], [-5.8, 0.0, 17.57], [-1.93, 0.0, 17.57], [-7.72, -0.01, 18.95], [-3.86, -0.05, 18.96], [-3.8, 2.0, 20.17], [-7.69, 9.52, 20.27], [-5.64, 2.06, 21.6], [-9.59, 9.46, 21.67], [-5.0, -0.04, 22.58], [-2.76, 0.02, 22.96], [-4.64, 0.15, 24.79], [-10.37, 2.73, 44.6], [-0.67, 0.84, 43.69], [-10.99, -0.54, 43.6], [-2.24, 6.19, 43.29], [-1.81, -0.56, 43.35], [-7.02, 4.35, 43.5], [-4.43, 10.11, 42.56], [-1.84, 4.55, 42.67], [-12.93, 3.33, 42.17], [-11.81, 0.07, 42.37], [-6.92, 3.39, 41.98], [-3.86, 6.31, 42.4], [-2.74, 0.14, 42.06], [-10.98, 1.47, 41.75], [-5.16, 3.95, 41.73], [-14.09, 5.69, 41.39], [-12.31, -0.98, 41.08], [-11.59, 3.0, 41.02], [-4.58, 5.46, 41.13], [-11.58, -3.46, 40.77], [-5.95, 6.39, 40.77], [-11.93, 4.61, 40.12], [-12.66, 2.03, 39.91], [-13.49, 5.17, 39.88], [-11.32, -1.88, 39.86], [-10.19, 2.79, 39.84], [-3.57, 5.17, 39.81], [-3.0, 7.77, 39.56], [-1.34, 1.59, 39.06], [-11.13, -0.32, 38.93], [-5.58, 2.59, 38.83], [-2.37, 6.22, 38.75], [-1.8, -0.02, 38.71], [-6.44, 5.0, 38.63], [-4.27, 10.63, 38.43], [-2.02, 4.63, 37.92], [-12.96, 3.41, 37.67], [-12.01, 0.25, 37.62], [-6.64, 3.55, 37.59], [-3.81, 6.5, 37.58], [-2.78, 0.3, 37.4], [-11.02, 1.59, 37.23], [-5.0, 3.91, 36.82], [-14.52, 5.83, 36.64], [-12.33, -0.95, 36.49], [-11.69, 3.11, 36.43], [-4.54, 5.51, 36.43], [-11.5, -3.39, 36.32], [-5.93, 6.45, 36.13], [-12.06, 4.72, 35.62], [-12.71, 2.07, 35.38], [-13.66, 5.23, 35.31], [-11.3, -1.93, 35.3], [-10.25, 2.85, 35.28], [-3.56, 5.18, 35.1], [-3.05, 7.75, 34.93], [-1.34, 1.58, 34.53], [-11.15, -0.34, 34.34], [-5.61, 2.58, 34.19], [-2.38, 6.23, 34.14], [-1.8, -0.02, 34.13], [-6.44, 5.0, 34.03], [-4.27, 10.63, 33.83], [-2.02, 4.63, 33.32], [-12.96, 3.41, 33.07], [-12.01, 0.25, 33.01], [-6.64, 3.55, 32.99], [-3.81, 6.5, 32.98], [-2.78, 0.3, 32.79], [-11.02, 1.59, 32.63], [-5.0, 3.91, 32.22], [-14.52, 5.83, 32.04], [-12.33, -0.95, 31.89], [-11.69, 3.11, 31.83], [-4.54, 5.51, 31.83], [-11.5, -3.39, 31.72], [-5.93, 6.45, 31.53], [-12.04, 4.69, 31.0], [-12.7, 2.09, 30.73], [-13.61, 5.29, 30.73], [-11.28, -1.91, 30.73], [-10.27, 2.86, 30.62], [-3.56, 5.22, 30.49], [-2.98, 7.84, 30.21], [-1.32, 1.56, 29.91], [-11.19, -0.35, 29.78], [-5.45, 2.69, 29.62], [-2.4, 6.24, 29.5], [-1.6, -0.08, 29.58], [-6.4, 5.04, 29.43], [-4.09, 10.61, 29.23], [-2.03, 4.63, 28.65], [-12.97, 3.3, 28.3], [-12.02, 0.19, 28.43], [-6.51, 3.59, 28.4], [-3.82, 6.54, 28.35], [-2.44, 0.13, 28.05], [-11.01, 1.53, 28.17], [-4.94, 4.1, 27.45], [-13.99, 5.86, 27.66], [-12.26, -0.9, 27.17], [-11.61, 2.99, 27.25], [-4.51, 5.71, 27.06], [-11.22, -3.48, 27.08], [-6.0, 6.56, 26.84], [-12.09, 4.39, 26.24], [-11.39, 2.09, 25.82], [-13.4, 5.48, 26.12], [-11.24, -2.03, 26.08], [-3.65, 5.93, 25.64], [-3.2, 8.75, 25.42], [-7.62, 2.34, 25.05], [-6.5, 10.46, 44.6], [-8.4, 4.7, 43.69], [-7.12, 7.19, 43.6], [-6.11, -1.54, 43.29], [-9.54, 3.31, 43.35], [-10.88, -3.38, 43.5], [-8.29, 2.38, 42.56], [-9.57, 8.42, 42.67], [-5.2, -0.54, 42.17], [-7.95, 7.8, 42.37], [-14.65, 7.26, 41.98], [-7.72, -1.42, 42.4], [-10.46, 4.0, 42.06], [-7.12, 9.2, 41.75], [-12.88, 7.82, 41.73], [-6.37, 1.83, 41.39], [-8.45, 6.74, 41.08], [-3.86, -0.87, 41.02], [-8.44, -2.26, 41.13], [-7.72, 4.27, 40.77], [-9.82, -1.34, 40.77], [-4.2, 0.74, 40.12], [-8.8, 9.76, 39.91], [-5.77, 1.3, 39.88], [-7.46, 5.85, 39.86], [-6.33, 10.52, 39.84], [-11.3, 9.03, 39.81], [-6.86, 0.04, 39.56], [-9.07, 5.45, 39.06], [-7.26, 7.4, 38.93], [-13.3, 6.45, 38.83], [-6.23, -1.5, 38.75], [-9.53, 3.84, 38.71], [-10.3, -2.72, 38.63], [-8.13, 2.9, 38.43], [-9.75, 8.49, 37.92], [-5.23, -0.46, 37.67], [-8.14, 7.98, 37.62], [-14.36, 7.41, 37.59], [-7.67, -1.22, 37.58], [-10.51, 4.16, 37.4], [-7.16, 9.32, 37.23], [-12.72, 7.77, 36.82], [-6.79, 1.97, 36.64], [-8.47, 6.77, 36.49], [-3.96, -0.75, 36.43], [-8.4, -2.22, 36.43], [-7.64, 4.33, 36.32], [-9.8, -1.28, 36.13], [-4.33, 0.85, 35.62], [-8.85, 9.8, 35.38], [-5.93, 1.37, 35.31], [-7.43, 5.8, 35.3], [-6.39, 10.57, 35.28], [-11.28, 9.04, 35.1], [-6.92, 0.03, 34.93], [-9.07, 5.44, 34.53], [-7.29, 7.39, 34.34], [-13.33, 6.44, 34.19], [-6.25, -1.49, 34.14], [-9.53, 3.84, 34.13], [-10.3, -2.72, 34.03], [-8.13, 2.9, 33.83], [-9.75, 8.49, 33.32], [-5.23, -0.46, 33.07], [-8.14, 7.98, 33.01], [-14.36, 7.41, 32.99], [-7.67, -1.22, 32.98], [-10.51, 4.16, 32.79], [-7.16, 9.32, 32.63], [-12.72, 7.77, 32.22], [-6.79, 1.97, 32.04], [-8.47, 6.77, 31.89], [-3.96, -0.75, 31.83], [-8.4, -2.22, 31.83], [-7.64, 4.33, 31.72], [-9.8, -1.28, 31.53], [-4.32, 0.85, 31.0], [-8.85, 9.84, 30.71], [-5.89, 1.46, 30.7], [-7.43, 5.78, 30.72], [-6.41, 10.56, 30.57], [-7.48, -2.45, 30.43], [-6.88, 0.16, 30.18], [-9.05, 5.39, 29.83], [-7.34, 7.34, 29.71], [-13.17, 6.61, 29.79], [-6.28, -1.42, 29.5], [-9.46, 3.77, 29.47], [-10.3, -2.63, 29.42], [-8.03, 2.9, 29.23], [-9.72, 8.58, 28.58], [-5.06, -0.4, 28.41], [-8.22, 7.84, 28.38], [-14.12, 7.46, 28.47], [-7.53, -1.1, 28.15], [-10.31, 3.98, 27.97], [-7.09, 9.1, 27.93], [-12.5, 7.96, 27.83], [-6.54, 2.01, 27.53], [-8.57, 6.87, 27.04], [-3.72, -0.89, 27.53], [-8.25, -2.16, 27.05], [-7.56, 4.37, 27.15], [-9.67, -1.28, 26.64], [-4.73, 1.87, 25.4], [-3.68, -0.87, 25.88], [-6.35, 1.63, 25.89], [-7.45, 5.77, 26.09], [-11.29, 9.04, 25.66], [-6.33, -0.03, 25.65], [-12.53, 6.68, 25.42]], "largest_force_eV_per_A": 0.167}, "notes_on_the_results": {"known_limit": "An outer plane is only partly filled on As₂O₅(100) (which keeps As₂O₂ of a plane of As₂O₃). Such a face's bare levels may be far from a real surface's, and so may the line-up where the crystals hardly bond. The comparison with measurements didn't count these among its partly filled polar planes. The crystals have begun to react or mix, which the values include, where atoms have lost at least half of their shortest bonds to their own crystal and are bonded to the other: 1 O of As₂O₅ (from As to Al). Our DFT code often warns that a k-mesh, which is shifted off Γ, lacks the crystal's symmetry. For 107 bulk crystals with that warning, the HSE06 gaps were within 0.1 eV of VASP's. Its effect on the slabs is untested.", "warnings": ["The slab of As₂O₅ carries a field, by which its levels are put 0.30 eV lower at the interface than in its middle. The values are less sure for that.", "In r²SCAN's narrower gaps the two crystals' bands overlap, so charge that passes between them may make the offsets too small.", "The joined cell has rearranged, moving an atom of Al in AlP by 2.5 Å and an atom of O in As₂O₅ by 2.0 Å, and another search could end elsewhere.", "Alone, the slab of AlP has rearranged, moving an atom of Al by 1.3 Å. Its bare levels are that slab's, and the work is measured against it."]}, "run_times": ["structure search with the learned potential PET-MAD and D3 (364 atoms): 2,778 s on 16 vCPUs (AMD EPYC).", "r²SCAN+rVV10 potentials and edges of a bulk crystal in our DFT code, 2 runs (2 to 28 atoms): 12 to 23 s each on 16 vCPUs (AMD EPYC, Intel Xeon).", "HSE06 band edges of a bulk crystal in our DFT code (2 atoms): 4 s on 16 vCPUs (AMD EPYC).", "HSE06 band edges of a bulk crystal in our DFT code (28 atoms): 14 s on 60 vCPUs (AMD EPYC).", "r²SCAN+rVV10 relaxation of a slab in our DFT code, 8 runs (140 to 364 atoms): 74 to 3,865 s each on 16 vCPUs (AMD EPYC, Intel Xeon).", "r²SCAN+rVV10 single point of a slab in our DFT code, 7 runs (140 to 364 atoms): 34 to 519 s each on 16 vCPUs (AMD EPYC, Intel Xeon)."]}